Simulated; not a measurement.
{"material": "I-42d ZnSnP₂(110) on Fm-3m CdF₂(110)", "family": "junctions of semiconductors and insulators", "design": {"substrate": "CdF2", "film": "ZnSnP2", "fit": 1}, "method": "One abrupt interface between two stoichiometric slabs in vacuum, at 0 K, with the film strained to the substrate. Indices are on the axes of each space group's standard setting. Each crystal was relaxed beforehand in r²SCAN+rVV10 in VASP. The learned potential PET-MAD ranked its faces and endings, and with D3 chose the arrangement, and but for magnetic metals and some other magnets set the film's thinning and inner displacements and each slab's far face, which DFT holds as they are. r²SCAN+rVV10 in our DFT code (PAW, 480 eV, dipole correction) relaxed up to 6 Å on each side of the interface, and the same atoms of each slab alone, for up to three pairs of endings. The values are those of the pair with the highest work of separation less the cost of its two cuts, which is the potential's less what the bare slabs gain in DFT. Band edges are those of the unstrained bulk crystals in HSE06, plus any spin–orbit shift from r²SCAN in VASP, lined up by the atoms' potentials in each slab's middle, and followed to the interface along any field there.", "check_against_measurements": {"summary": "The valence offsets were compared with published measurements on 103 pairs, whatever face was measured, and the conduction offsets on 40, many of them derived from measured gaps. They were 0.91 and 0.93 eV off (root mean square). Half of the valence offsets were within 0.38 eV, but 19 missed by over 1 eV, and the worst by 3.9 eV. Sorted afterwards, those with a face that is said to be made neutral by a partly filled plane, or with a warning of a field, did no better than predicting no change, and those with a gap of over 6 eV were about 1.2 eV off. The work and the dipole are unchecked. About a fifth of the library was added after this comparison: most of its magnets, ordered alloys and semimetals, every crystal of over 24 atoms, and those with Pr, Nd or a noble gas.", "properties": {"valence offset": {"bar": "missed, with a mean error in a change of 0.92 eV, against a bar of 0.35 and 1.76 for predicting no change", "least_change_taken_as_resolved": "0.95 eV"}, "conduction offset": {"bar": "missed, with a mean error in a change of 0.70 eV, against a bar of 0.35 and 1.42 for predicting no change", "least_change_taken_as_resolved": "0.95 eV"}}}, "known_limit": "Our DFT code often warns that a k-mesh, which is shifted off Γ, lacks the crystal's symmetry. For 107 bulk crystals with that warning, the HSE06 gaps were within 0.1 eV of VASP's. Its effect on the slabs is untested.", "warnings": ["Nothing tests how far the two crystals would react in time, or whether this interface could be grown. Other faces, endings or oxygen contents can give very different values."], "substrate": {"formula": "CdF2", "space_group": "Fm-3m", "lattice_lengths_A": [5.378, 5.378, 5.378], "face": "(110)", "cells_in_the_ending": 1, "outer_planes_before_relaxing": "CdF₂, CdF₂ at 1.9 Å", "on_the_relaxed_bare_face": "each element's outermost atom lies at a depth of 0.0 Å for F and 0.2 Å for Cd", "hse06_gap_eV": 5.22, "r2scan_rvv10_gap_without_spin_orbit_coupling_eV": 3.74, "spin_orbit_coupling_included": true, "bare_ionisation_energy_eV": 8.98, "bare_electron_affinity_eV": 3.76}, "film": {"formula": "ZnSnP2", "space_group": "I-42d", "lattice_lengths_A": [5.631, 5.631, 11.285], "face": "(110)", "cells_in_the_ending": 1, "outer_planes_before_relaxing": "ZnSnP₂, ZnSnP₂ at 2.1 Å", "on_the_relaxed_bare_face": "each element's outermost atom lies at a depth of 0.0 Å for P, 0.7 Å for Sn and 0.8 Å for Zn", "note": "The lattice lengths are the unstrained crystal's, and the bare levels the strained film's.", "hse06_gap_eV": 1.72, "r2scan_rvv10_gap_without_spin_orbit_coupling_eV": 1.29, "spin_orbit_coupling_included": true, "bare_ionisation_energy_eV": 5.52, "bare_electron_affinity_eV": 3.8}, "fit": "1 cell of ZnSnP₂(110) on 2 of CdF₂(110), with [1-1-1] along [1-1-2], in 40.9 Å² and 108 atoms; the film is strained by −4.5% and −4.7% in the plane and +3.3% along its normal", "values": {"valence_offset_eV": 4.38, "conduction_offset_eV": 0.87, "work_of_separation_J_per_m2": 1.31, "shortest_distance_across_A": 2.06, "interface_dipole_eV": 0.92, "alignment": "staggered (type II), with the lower conduction edge in CdF₂ and the higher valence edge in ZnSnP₂"}, "standard_errors": {}, "definitions": {"valence_offset_eV": "The film's valence edge less the substrate's.", "conduction_offset_eV": "The film's conduction edge less the substrate's.", "work_of_separation_J_per_m2": "The energy to part the interface into two relaxed slabs, with the film still strained.", "shortest_distance_across_A": "The shortest distance between an atom of the substrate and one of the film.", "interface_dipole_eV": "How far joining raises the film's levels against the substrate's, from where a common vacuum level puts them."}, "search": ["the learned potential PET-MAD, with D3's dispersion, relaxed 32 placings, and has a work of separation of 1.45 J/m² for this one", "CdF₂ ends, before relaxing and in one cell of its face, in CdF₂, CdF₂ at 1.9 Å", "ZnSnP₂ ends, before relaxing and in one cell of its face, in ZnSnP₂, ZnSnP₂ at 2.1 Å"], "other_endings": [], "bonding": "shortest distance across 2.06 Å (Sn–F, the film's atom first); contacts within 1.17 times their covalent radii and 0.7 Å of both atoms' shortest: Sn–F 2.4 per nm² at 2.06 Å, Zn–F 2.4 per nm² at 2.06 Å, P–Cd 4.9 per nm² at 2.52–2.55 Å", "structure": {"cell_A": [[3.803, 5.378, 0.0], [-3.803, 5.378, 0.0], [0.0, 0.0, 56.0]], "symbols": "Cd F F Cd F F Cd F F Cd F F Cd F F Cd F F Cd F F Cd F F Cd F F Cd F F Cd F F Cd F F Cd F F Cd F F Cd F F Cd F F Cd F F Cd F F Cd F F Cd F F P Zn Sn P P Zn Sn P P Zn Sn P P Zn Sn P P Zn Sn P P Zn Sn P P Zn Sn P P Zn Sn P P Zn Sn P P Zn Sn P P Zn Sn P P Zn Sn P", "substrate_atoms": 60, "positions_from_the_learned_potential_A": [[-1.9, 8.07, 7.02], [-0.0, 3.96, 6.82], [0.0, 1.42, 6.83], [3.8, 5.38, 8.67], [-1.9, 6.7, 8.8], [1.9, 4.06, 8.81], [1.9, 2.69, 10.69], [-0.0, 4.03, 10.65], [-0.0, 1.34, 10.65], [-0.0, 5.38, 12.55], [-1.9, 6.72, 12.55], [1.9, 4.03, 12.55], [1.9, 2.69, 14.45], [0.0, 4.03, 14.45], [0.0, 1.34, 14.45], [0.0, 0.0, 16.36], [-1.9, 6.72, 16.36], [1.9, 4.03, 16.36], [-1.9, 8.07, 18.26], [0.0, 4.03, 18.26], [0.0, 1.34, 18.26], [-0.0, 10.75, 20.09], [-1.9, 6.72, 20.13], [1.89, 4.04, 20.3], [-1.9, 7.97, 22.04], [0.0, 3.9, 22.44], [-0.05, 1.23, 21.95], [3.75, 5.42, 24.0], [-1.92, 6.5, 23.66], [1.93, 4.02, 24.65], [-1.9, 2.69, 7.02], [-0.0, 9.34, 6.82], [0.0, 6.8, 6.83], [-0.0, 5.38, 8.67], [1.9, 6.7, 8.8], [-1.9, 4.06, 8.81], [1.9, 8.07, 10.69], [-0.0, 9.41, 10.65], [-0.0, 6.72, 10.65], [-0.0, 10.76, 12.55], [1.9, 6.72, 12.55], [-1.9, 4.03, 12.55], [-1.9, 2.69, 14.45], [-0.0, 9.41, 14.45], [-0.0, 6.72, 14.45], [0.0, 5.38, 16.36], [1.9, 6.72, 16.36], [-1.9, 4.03, 16.36], [1.9, 8.07, 18.26], [-0.0, 9.41, 18.26], [-0.0, 6.72, 18.26], [0.0, 5.38, 20.1], [1.9, 6.72, 20.09], [-1.9, 4.04, 20.27], [1.91, 7.99, 22.0], [-0.0, 9.28, 22.39], [0.05, 6.61, 21.97], [0.05, 5.45, 24.04], [1.92, 6.78, 23.85], [-1.94, 3.99, 24.82], [1.98, 3.96, 49.09], [0.06, 10.55, 48.45], [-0.07, 5.17, 48.51], [-1.99, 3.92, 49.18], [-0.1, 1.46, 46.87], [-1.89, 2.94, 47.0], [1.93, 2.84, 46.84], [0.15, 6.83, 46.68], [-1.81, 4.11, 44.89], [0.01, 5.53, 44.73], [0.0, 0.18, 44.74], [1.82, 4.11, 44.67], [-0.08, 6.83, 42.8], [1.91, 2.87, 42.71], [-1.89, 2.87, 42.71], [0.1, 1.45, 42.61], [2.0, 4.14, 40.74], [0.01, 0.18, 40.65], [0.01, 5.56, 40.65], [-1.98, 4.14, 40.56], [-0.08, 1.45, 38.68], [-1.89, 2.87, 38.59], [1.91, 2.87, 38.59], [0.1, 6.83, 38.5], [-1.8, 4.14, 36.63], [0.01, 5.56, 36.53], [0.01, 0.18, 36.54], [1.82, 4.14, 36.44], [-0.08, 6.83, 34.57], [1.91, 2.87, 34.48], [-1.89, 2.87, 34.48], [0.1, 1.45, 34.38], [2.0, 4.14, 32.51], [0.01, 0.18, 32.42], [0.01, 5.56, 32.42], [-1.98, 4.14, 32.33], [-0.07, 1.46, 30.49], [-1.89, 2.86, 30.36], [1.92, 2.89, 30.34], [0.1, 6.82, 30.28], [-1.79, 4.1, 28.41], [-0.02, 5.58, 28.29], [0.04, 0.18, 28.34], [1.82, 4.18, 28.21], [-0.15, 6.69, 26.27], [1.96, 2.85, 26.25], [1.84, 8.03, 26.35], [0.14, 1.42, 26.19]], "relaxed_positions_A": [[-1.9, 8.07, 7.02], [-0.0, 3.96, 6.82], [0.0, 1.42, 6.83], [3.8, 5.38, 8.67], [-1.9, 6.7, 8.8], [1.9, 4.06, 8.81], [1.9, 2.69, 10.69], [-0.0, 4.03, 10.65], [-0.0, 1.34, 10.65], [0.0, 5.38, 12.55], [-1.9, 6.72, 12.55], [1.9, 4.03, 12.55], [1.9, 2.69, 14.45], [0.0, 4.03, 14.45], [0.0, 1.34, 14.45], [0.0, 0.0, 16.36], [-1.9, 6.72, 16.36], [1.9, 4.03, 16.36], [-1.9, 8.07, 18.26], [0.0, 4.03, 18.26], [0.0, 1.34, 18.26], [-0.0, 10.75, 20.16], [-1.9, 6.71, 20.11], [1.89, 4.02, 20.26], [-1.9, 8.02, 22.1], [-0.01, 4.04, 22.29], [-0.04, 1.39, 21.9], [3.74, 5.39, 24.01], [-1.92, 6.35, 23.5], [1.93, 3.87, 24.41], [-1.9, 2.69, 7.02], [-0.0, 9.34, 6.82], [0.0, 6.8, 6.83], [-0.0, 5.38, 8.67], [1.9, 6.7, 8.8], [-1.9, 4.06, 8.81], [1.9, 8.07, 10.69], [-0.0, 9.41, 10.65], [-0.0, 6.72, 10.65], [0.0, 10.76, 12.55], [1.9, 6.72, 12.55], [-1.9, 4.03, 12.55], [-1.9, 2.69, 14.45], [0.0, 9.41, 14.45], [0.0, 6.72, 14.45], [0.0, 5.38, 16.36], [1.9, 6.72, 16.36], [-1.9, 4.03, 16.36], [1.9, 8.07, 18.26], [0.0, 9.41, 18.26], [0.0, 6.72, 18.26], [0.0, 5.38, 20.16], [1.9, 6.7, 20.07], [-1.9, 4.03, 20.21], [1.9, 8.05, 22.01], [0.01, 9.41, 22.25], [0.04, 6.76, 21.93], [0.06, 5.43, 24.02], [1.92, 6.71, 23.75], [-1.94, 3.91, 24.69], [1.98, 3.95, 49.05], [0.06, 10.54, 48.4], [-0.07, 5.16, 48.46], [-1.99, 3.91, 49.13], [-0.1, 1.45, 46.82], [-1.89, 2.94, 46.95], [1.93, 2.83, 46.79], [0.15, 6.82, 46.64], [-1.81, 4.11, 44.84], [0.01, 5.52, 44.68], [0.0, 0.17, 44.69], [1.82, 4.11, 44.62], [-0.08, 6.82, 42.75], [1.91, 2.86, 42.66], [-1.89, 2.87, 42.66], [0.1, 1.44, 42.56], [2.0, 4.13, 40.69], [0.01, 0.17, 40.6], [0.01, 5.56, 40.6], [-1.98, 4.13, 40.51], [-0.08, 1.44, 38.64], [-1.89, 2.86, 38.54], [1.91, 2.87, 38.54], [0.1, 6.82, 38.45], [-1.8, 4.13, 36.58], [0.01, 5.55, 36.49], [0.01, 0.18, 36.49], [1.82, 4.13, 36.39], [-0.08, 6.82, 34.52], [1.91, 2.86, 34.43], [-1.89, 2.87, 34.43], [0.1, 1.44, 34.34], [2.0, 4.13, 32.46], [0.01, 0.17, 32.37], [0.01, 5.56, 32.37], [-1.98, 4.13, 32.28], [-0.07, 1.45, 30.42], [-1.89, 2.85, 30.32], [1.92, 2.89, 30.3], [0.1, 6.82, 30.22], [-1.78, 4.09, 28.34], [-0.01, 5.58, 28.25], [0.04, 0.17, 28.29], [1.82, 4.16, 28.14], [-0.16, 6.67, 26.2], [1.96, 2.84, 26.2], [1.83, 8.02, 26.31], [0.13, 1.41, 26.13]], "largest_force_eV_per_A": 0.026}, "run_times": ["structure search with the learned potential PET-MAD and D3 (108 atoms): 282 s on 16 vCPUs (AMD EPYC).", "r²SCAN+rVV10 potentials and edges of a bulk crystal in our DFT code, 2 runs (3 to 8 atoms): 7 to 8 s each on 16 vCPUs (AMD EPYC).", "HSE06 band edges of a bulk crystal in our DFT code, 2 runs (3 to 8 atoms): 5 to 9 s each on 16 vCPUs (AMD EPYC).", "r²SCAN+rVV10 relaxation of a slab in our DFT code, 3 runs (48 to 108 atoms): 63 to 453 s each on 16 vCPUs (AMD EPYC, Intel Xeon).", "r²SCAN+rVV10 single point of a slab in our DFT code, 3 runs (48 to 108 atoms): 42 to 159 s each on 16 vCPUs (Intel Xeon)."]}